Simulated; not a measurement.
{"film": "amorphous Ga–Zn oxide (Ga:Zn = 1:5)", "defect": "an added O₂ molecule", "series": "O₂ molecules in amorphous Ga–Zn oxide (Ga:Zn = 1:5), from site to site", "method": "Plane-wave PAW DFT in our DFT code, at the one k-point (¼, ¼, ¼) and at the film's own fixed lattice. r²SCAN found the structures, with the middle of a smooth cutoff at 330 eV in the searches and then at 540 eV. HSE06, DD-PBE0 and HISS are single points at those structures, at 510 eV. DD-PBE0 has 1/ε∞ = 0.288 of exact exchange, by the film's calculated ε∞, and HISS is a double range-separated hybrid. An even number of electrons was relaxed without spin, and then tested for a lower magnetic state in r²SCAN, but not in the hybrids. \"HSE06, relaxed\" is no single point, but has each structure converged again in HSE06. At each charge DFT relaxed starting structures about the site. Where a first round of those gave a form of the wanted sort, with an even number of electrons, a learned potential proposed more. The lowest form of that sort was taken, which needn't be the lowest in the cell. Where hops were searched, it then settled, step by step, into any lower minimum that it reaches with its charge kept, either over less than 0.2 eV or, if that minimum is no hop away, by a way no higher than its lowest hop. The film wasn't annealed about it. The two added O stay bonded: as a molecule at 0, a superoxide at −1 and a peroxide at −2. Unlike other even forms, the molecule was relaxed with spin, as a triplet, and has to keep at least 1.4 of its spin of 2 on its own atoms. Two separate added O may lie lower, and so may the charge −4, as two oxide ions. The first starts lay within about 3.5 Å of the chosen O, and were followed wherever they relaxed to. No dispersion correction was added, which would lower a molecule's energy in the film. Its turning and rattling are treated as harmonic vibrations, which is crude in a wide void. A hop moves the defect by over 1.5 Å, or changes which anions are bonded to each other. It keeps its charge all the way, and in r²SCAN has a barrier back of at least 0.15 eV. Ways on which the charge leaves for a band weren't aimed at, and don't count. A hop may only cross the void that it's in, and leaving that can take several times as much, so the lowest doesn't show how mobile it is. It starts beside its cell's widest void, so the barriers to leaving that are probably higher than those between narrower places. Only the triplet's moves to other voids were aimed at, and at most sites only to those in which the molecule has at least 1.6 of its spin. That shuts out narrow voids, and any where it shares its spin with the film's O. A way counts if it keeps 1.4 at every minimum, though it may have less at a saddle. Splitting, or bonding to the film's O as a singlet, may be easier. A hop's barrier is r²SCAN's highest saddle over the start, with no zero-point energy or correction for images. Where it has several, those within 0.1 eV of that one were tested too, and some lower ones, as where its prefactor is large. Its rate adds the waiting time over any of them that lengthens the wait by a quarter or more in some method. An untested one may still be the slowest. A rate is along that one way, and counts no time in any minimum but the start. A hop's end may fall further. A single hop may be undone, so these aren't the activation energies of diffusion. Climbing-image nudged elastic bands (NEBs) ran towards the likeliest neighbouring minima. A saddle was sought at each hump, and any that converged was relaxed down both sides, until saddles, or NEBs with no hump, joined the two ends, or a few rounds had run. The lowest hops found are given, with each sort of end in turn. Rates are from harmonic transition-state theory with quantum modes and no thermal expansion, times Skodje and Truhlar's tunnelling factor for a parabolic barrier. A prefactor is one saddle's rate divided by exp(−barrier/kT), so it includes the zero-point energy, which the barrier leaves out. Every method's rate has r²SCAN's prefactor, in which any other mode within 15 cm⁻¹ of zero counts as 15. The modes are the whole cell's, at the lower cutoff. Structures and charges are r²SCAN's. A way that was still unjoined after a few rounds of NEBs was dropped, unless those put it under every joined hop, in which case more were run. In, Ga and Zn count as bonded to O, F or N within 2.65, 2.35 and 2.5 Å, and to Cl within 0.35 more. Two anions are bonded within 2.1 Å, or 2.3 with Cl. A metal's count of O leaves out an added O₂. Its bond to O is broken or made if it passes that length by 0.15 Å on both sides.", "film's_making": "The film is modelled by 7 cubic, periodic and stoichiometric cells of 150 atoms, with no surface and no hydrogen of their own. A learned potential cooled each from a melt, at 30 K/ps from 1,900 to 700 K, at no pressure. Most compositions were cooled more slowly, but those like this one then tend to crystallise. 1 more of this film's cells was dropped for beginning to crystallise. r²SCAN relaxed the cells to zero pressure, though a cube keeps a shear stress of about 1 GPa, and aged them: it put a vacancy (neutral, and +2) or a proton at each O, or a hydride beside each metal atom, relaxed, undid that and relaxed again, and kept any form that was over 0.04 eV lower with no O–O or metal–metal bond. A wider search can still find lower ones. A sputtered or ALD film isn't made so, and its structure may differ.", "known_errors": "At 14 sites of seven such defects in two compositions, r²SCAN's search was repeated with about twice the starts and paths. Two, of F and Cl in an O's place, found lower starts and hadn't ended. Of the others' 14 lowest barriers, eight stayed within 0.05 eV, and six fell, by 3 to 23%, so a lower hop is often missed. Converged again in cells four times as large, in r²SCAN at the lower cutoff, 13 barriers moved by 0.06 eV (root mean square; 4% of their mean), and one of them by about 20%. Another, which moves 26 atoms, didn't converge there. At the same structures, 94 r²SCAN barriers, none of them O₂'s, differed in VASP by 0.05 eV (root mean square; 4% of their mean), and the oxide ion's by 9%. Against the RPA at the same structures, 131 barriers of F, Cl, N₂ and the oxide ion differed by 8% in r²SCAN, 4% in HSE06, 5% in DD-PBE0 and 14% in HISS (root mean squares, over their mean of 1.3 eV). These defects' prefactors weren't tested, and nor was the harmonic approximation.", "lab_check": "We know of no measured barrier or rate that is surely this defect's, so these values are unchecked.", "cell": {"atoms": "Ga12 Zn60 O78", "side_Å": 12.43, "film's_density_g/cm³": 5.27}, "site": "cell 1, site 116, an O that was chosen beside its cell's widest void", "charges": [{"charge": "0", "start": {"it_is": "a triplet O₂ molecule", "bonds": ["O–O at 1.213 Å"], "its_anions": [{"atom": "O", "its_metals_(and_how_many_O_each_has)": "none", "Bader_charge_e": -0.06, "spin": 0.9}, {"atom": "O", "its_metals_(and_how_many_O_each_has)": "Zn at 2.46 Å (4 O)", "Bader_charge_e": -0.09, "spin": 0.88}]}, "other_charges'_lowest_forms,_with_electrons_at_the_conduction_edge": {"−1": {"away_Å": 0.3, "over_this_start,_with_that_move_but_no_barrier_eV": {"r²SCAN": -0.63, "HSE06": -1.0, "DD-PBE0": -1.47, "HISS": -1.46, "HSE06, relaxed": -1.0}}, "−2": {"away_Å": 2.9, "over_this_start,_with_that_move_but_no_barrier_eV": {"r²SCAN": -0.81, "HSE06": -1.43, "DD-PBE0": -2.34, "HISS": -2.28, "HSE06, relaxed": -1.44}}}, "search": "12 relaxations at neighbouring places, 8 NEBs and 8 saddles, some of which may be the same", "hops": [{"hop": "O₂ moves to another place", "its_move_Å": 4.47, "saddles_on_the_way": 1, "film's_change": {"furthest_move": "O by 4.50 Å", "move_over_0.5_Å": "2 O"}, "saddle": {"its_unstable_mode_moves_most": "O", "bonds": ["O–O at 1.252 Å"], "its_anions": [{"atom": "O", "its_metals_(and_how_many_O_each_has)": "Zn at 2.26 Å (4 O), Zn at 2.41 Å (4 O)", "Bader_charge_e": -0.19, "spin": 0.74}, {"atom": "O", "its_metals_(and_how_many_O_each_has)": "Zn at 2.27 Å (4 O)", "Bader_charge_e": -0.15, "spin": 0.83}], "moving_O's_metals": "Zn at 2.27 Å (4 O)", "atoms_within_3.5_Å_of_the_moving_O_xyz": "O 0.00 0.00 0.00; O -0.69 0.33 0.99; Zn 1.64 0.81 1.35; O -1.09 -2.04 0.30; O 0.85 2.36 0.42; Zn -0.95 2.49 -0.40; Zn -2.62 -0.58 0.27; O 1.67 -1.10 1.83; Zn -0.29 -2.45 -1.40; Zn 0.10 -2.20 1.86; O -0.11 1.97 -2.12; Zn -0.22 0.27 -3.00; O -2.63 1.47 -0.19; Zn 1.60 2.33 -1.35; O -1.29 -1.40 -2.79", "imaginary_wavenumber_cm⁻¹": 119}, "end": {"it_is": "a triplet O₂ molecule", "bonds": ["O–O at 1.251 Å"], "its_anions": [{"atom": "O", "its_metals_(and_how_many_O_each_has)": "Zn at 2.31 Å (4 O)", "Bader_charge_e": -0.21, "spin": 0.72}, {"atom": "O", "its_metals_(and_how_many_O_each_has)": "Zn at 2.13 Å (4 O)", "Bader_charge_e": -0.18, "spin": 0.75}]}, "end_over_the_start_eV": {"r²SCAN": 0.56, "HSE06": 0.86, "DD-PBE0": 0.9, "HISS": 0.97, "HSE06, relaxed": 0.77}, "barrier_eV": {"r²SCAN": 1.78, "HSE06": 2.01, "DD-PBE0": 2.03, "HISS": 2.13, "HSE06, relaxed": 1.93}, "barrier's_range_across_methods": {"eV": 0.35, "percent_of_their_mean": 18}, "zero-point_change_eV": 0.0, "rates": {"100 °C": {"prefactor_THz": 0.99, "log10_of_the_rate_per_second": {"r²SCAN": -12.0, "HSE06": -15.1, "DD-PBE0": -15.4, "HISS": -16.8, "HSE06, relaxed": -14.1}, "range_in_decades": 4.7}, "250 °C": {"prefactor_THz": 0.9, "log10_of_the_rate_per_second": {"r²SCAN": -5.2, "HSE06": -7.4, "DD-PBE0": -7.6, "HISS": -8.6, "HSE06, relaxed": -6.6}, "range_in_decades": 3.4}, "400 °C": {"prefactor_THz": 0.85, "log10_of_the_rate_per_second": {"r²SCAN": -1.4, "HSE06": -3.1, "DD-PBE0": -3.3, "HISS": -4.0, "HSE06, relaxed": -2.5}, "range_in_decades": 2.6}}}], "notes": ["r²SCAN's search found a way at about 1.36 eV on which its charge or spin doesn't stay in place, and which isn't counted.", "In r²SCAN, HSE06, DD-PBE0, HISS and relaxed HSE06, another charge's lowest form lies under the top of every hop that was found, so it may sooner change its charge in a film that has free electrons. Doing so in place may take more."]}], "note_on_the_runs": "A run of rough relaxations has up to four, with the time of all and the steps of the longest.", "run_times": ["rough r²SCAN relaxations of a search, in our DFT code, 3 runs (152 atoms): 626 to 933 s each on 8 vCPUs (AMD EPYC).", "rough r²SCAN bands, with their saddles and descents, in our DFT code, 8 runs (152 atoms): 812 to 4,923 s each on 8 vCPUs (AMD EPYC, AMD EPYC 9755, Intel Xeon).", "r²SCAN saddle search and single point, in our DFT code (152 atoms): 845 s on 16 vCPUs (Intel Xeon).", "single points in HSE06, DD-PBE0, HISS, with the search for lower states, in our DFT code, 2 runs (152 atoms): 249 to 282 s each on one H100.", "HSE06 saddle search and single point, in our DFT code (152 atoms): 121 s on one H100.", "r²SCAN relaxation and single point, in our DFT code (152 atoms): 789 s on 16 vCPUs (Intel Xeon).", "HSE06 relaxation and single point, in our DFT code (152 atoms): 111 s on one H100.", "the whole cell's rough r²SCAN force constants, by finite differences, in our DFT code, 2 runs (152 atoms): 253 to 264 s each on one H100."]}